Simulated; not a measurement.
{"property": "how strain changes a point defect's energies", "host": "4H-SiC", "formula": "SiC", "defect": "Be on a site of Si paired with Ti on a site of Si", "symbol": "Be_Si–Ti_Si", "method": "Plane-wave PAW DFT, in a supercell of 400 sites with one k-point at Γ, Gaussian smearing of 0.01 eV and no symmetry, at 0 K and without vibrations, dispersion or spin–orbit coupling. Each charge starts from its own lowest site, structure and spin, which a search of many sites, rebonded shapes and random moves had found in r²SCAN and HSE06, without strain and with an older build. HSE06 relaxed the atoms to 0.005 eV/Å without strain, and to 0.01 at each strain of the series. DD-r²SCAN and r²SCAN each moved the atoms again, without strain. Each method has its own lattice and elastic constants, and its cutoff's middle is 390 eV in HSE06, 450 eV in DD-r²SCAN and 450 eV in r²SCAN. DD-r²SCAN is a dielectric-dependent global hybrid on r²SCAN, whose 15.1% of exact exchange is the inverse of r²SCAN's optical permittivity. G₀W₀ gives only the slope of the host's gap, on r²SCAN's orbitals and lattice and among 6×6×2 k-points. Each relaxed cell was searched for lower electronic states, with an open shell's net spin held. A strained one starts from the unstrained structure and magnetic order, so another form may come lower under strain. Dipoles come from the stress less the perfect supercell's, averaged over the defect's own symmetry. Charged formation energies have Kumagai and Oba's correction, with r²SCAN's static permittivity and its slope in the strain. Their dipoles take the band edge's own slope, in place of the program's estimated offset.", "known_error": "Against measurements, and as a share of their mean size, HSE06 missed the volumes of 12 dopants in Si, Ge, GaAs and diamond by 20% on average, the pressure shifts of 16 levels in Si, Ge, GaAs and InP by 19%, and the traceless dipoles of 6 defects in Si and diamond by 26%, with every clear sign right. Most of those levels' shifts are largely the band's own. No other host was checked, and so no oxide or nitride.", "definitions": "Strain and stress are positive in tension. The conventional cell's a lies along x and its b in the plane of x and y, and tensors are listed as xx, yy, zz, yz, xz and xy. The elastic dipole is minus the formation energy's slope in the strain, with the atoms' chemical potentials fixed. The relaxation volume is that energy's slope in the pressure, where 1 Å³ is 6.24 meV/GPa. It's the crystal's change of volume at a fixed number of sites. An atom's listed neighbours are only its nearest, and may leave out bonds that are over about a tenth longer. A charged defect's values depend on where its electrons go, and have the Fermi level tied to the valence band's top unless they name the conduction band. Where a strain splits either edge, dipoles and slopes take its mean, while the series takes the highest valence state and the lowest conduction one. Under biaxial strain the crystal is a film on the named plane with a free face, and under uniaxial stress a bar along the named direction with free sides, both by linear elasticity. Slopes are for the printed orientation under each equivalent plane or direction. The series takes at each sign the one that lowers the energy most, as if the defect could turn. Each charge is oriented and turned by itself, so the difference of two charges' printed slopes needn't be a level's. The values hold only for the printed form and its copies under the host's symmetry. Any form on an unlike site or along an unlike bond (basal instead of along c, or the reverse) wasn't strained, though it can lie close in energy and have slopes of the other sign.", "notes": ["At the charge 0: Another spin lay close in the search, so the spin is uncertain."], "host_crystal": {"space_group": "P6_3mc", "a_b_c_Å": {"HSE06": [3.073, 3.073, 10.056], "DD-r²SCAN": [3.069, 3.069, 10.048], "r²SCAN": [3.078, 3.078, 10.077]}, "volume_per_atom_Å3": {"HSE06": 10.28, "DD-r²SCAN": 10.25, "r²SCAN": 10.33}, "bulk_modulus_GPa": {"HSE06": 233, "DD-r²SCAN": 235, "r²SCAN": 227}, "elastic_constants_in_HSE06_GPa": {"C11": 528, "C12": 115, "C13": 58, "C33": 577, "C44": 171, "C66": 207}, "band_gap_eV": {"HSE06": 3.15, "DD-r²SCAN": 3.51, "r²SCAN": 2.61}, "gap_under_pressure_meV_per_GPa": {"HSE06": 2.4, "DD-r²SCAN": 3.0, "r²SCAN": 2.2, "G₀W₀": 4.4}, "dipole_to_add_per_unit_charge_for_the_conduction_band_in_HSE06_eV": [-2.6, -2.6, 6.7, 0.0, 0.0, 0.0]}, "states": [{"charge": 0, "net_spin_μB": 2, "structure_in_HSE06": {"point_group_within_0.04_Å": "m", "in_words": "One Ti has 4 C at 1.99 to 2.06 Å, and lies 0.16 Å from a site of Si, which in the perfect crystal has 4 neighbours at a mean 1.88 Å. One Be has 2 C at 1.78 to 1.80 Å and 2 C at 2.04 Å, and lies on a site of Si, which in the perfect crystal has 4 neighbours at a mean 1.89 Å. The largest moments, in μB, are 0.36 on C, 0.36 on C, 0.21 on C and 0.11 on Ti.", "nearest_atoms_Å": ["Ti -0.70 -0.40 1.15", "Be 0.70 0.40 -1.15", "C 0.96 0.56 0.60", "C -0.75 -0.43 -1.81", "C -0.74 -2.32 0.64", "C -2.38 0.52 0.64", "C 2.41 -0.46 -1.86", "C 0.80 2.31 -1.86", "C -0.73 -0.42 3.21"]}, "Bader_charges_and_volumes_in_HSE06": "Ti +1.88 e and 8.4 Å³; Be +1.64 e and 2.0 Å³; the perfect host's C -2.87 e and 16.3 Å³; the perfect host's Si +2.87 e and 4.3 Å³", "elastic_dipole_eV": {"HSE06": [8.6, 7.0, 2.1, 1.0, 1.8, 1.4], "DD-r²SCAN": [9.1, 7.8, 2.8, 1.0, 1.7, 1.2], "r²SCAN": [7.5, 6.3, 3.2, 1.0, 1.7, 1.1]}, "relaxation_volume_Å3": {"HSE06": 4.0, "DD-r²SCAN": 4.4, "r²SCAN": 4.0}, "slopes_of_the_formation_energy": {"meV_per_%_of_biaxial_strain": {"(0 0 1)": {"HSE06": -152, "DD-r²SCAN": -163, "r²SCAN": -132}}, "meV_per_%_of_strain_under_uniaxial_stress": {"[1 0 0], [1 1 0]": {"HSE06": -70, "DD-r²SCAN": -73, "r²SCAN": -60}, "[0 1 0]": {"HSE06": -40, "DD-r²SCAN": -49, "r²SCAN": -38}}}}, {"charge": -1, "net_spin_μB": 1, "structure_in_HSE06": {"point_group_within_0.04_Å": "1", "in_words": "One Ti has 4 C at 1.94 to 2.06 Å, and lies on a site of Si, which in the perfect crystal has 4 neighbours at a mean 1.88 Å. One Be has 3 C at 1.81 to 1.84 Å, and lies 0.21 Å from a site of Si, which in the perfect crystal has 4 neighbours at a mean 1.89 Å. The largest moments, in μB, are 0.45 on C.", "nearest_atoms_Å": ["Ti -0.77 -0.33 1.16", "Be 0.77 0.33 -1.16", "C 2.29 -0.35 -1.85", "C 0.86 0.60 0.64", "C -0.81 -0.35 -1.81", "C -2.45 0.61 0.63", "C -0.79 -2.26 0.62", "C -0.79 -0.35 3.22", "C 0.74 2.45 -1.90"]}, "Bader_charges_and_volumes_in_HSE06": "Ti +1.88 e and 8.3 Å³; Be +1.65 e and 1.9 Å³", "elastic_dipole_eV": {"HSE06": [8.5, 6.6, 5.5, 1.2, 0.8, -0.5], "DD-r²SCAN": [8.9, 7.4, 5.9, 1.1, 0.8, -0.5], "r²SCAN": [8.3, 5.8, 5.3, 1.3, 0.7, -0.6]}, "relaxation_volume_Å3": {"HSE06": 4.7, "DD-r²SCAN": 5.0, "r²SCAN": 4.6}, "relaxation_volume_with_the_Fermi_level_at_the_conduction_band_Å3": {"HSE06": 4.3, "DD-r²SCAN": 4.6, "r²SCAN": 4.2}, "slopes_of_the_formation_energy": {"meV_per_%_of_biaxial_strain": {"(0 0 1)": {"HSE06": -140, "DD-r²SCAN": -152, "r²SCAN": -132}}, "meV_per_%_of_strain_under_uniaxial_stress": {"[1 0 0]": {"HSE06": -66, "DD-r²SCAN": -70, "r²SCAN": -68}, "[1 1 0]": {"HSE06": -45, "DD-r²SCAN": -51, "r²SCAN": -39}, "[0 1 0]": {"HSE06": -55, "DD-r²SCAN": -61, "r²SCAN": -52}}}}, {"charge": -2, "net_spin_μB": 0, "structure_in_HSE06": {"point_group_within_0.1_Å": "m", "in_words": "One Ti has 4 C at 1.91 to 2.09 Å, and lies 0.18 Å from a site of Si, which in the perfect crystal has 4 neighbours at a mean 1.88 Å. One Be has 4 C at 1.88 to 1.92 Å, and lies on a site of Si, which in the perfect crystal has 4 neighbours at a mean 1.89 Å.", "nearest_atoms_Å": ["Ti -0.76 -0.44 1.18", "Be 0.76 0.44 -1.18", "C 2.29 -0.47 -1.79", "C 0.74 2.21 -1.79", "C -0.82 -0.47 -1.74", "C 0.85 0.49 0.74", "C -0.79 -2.38 0.68", "C -2.46 0.51 0.68", "C -0.79 -0.46 3.27"]}, "Bader_charges_and_volumes_in_HSE06": "Ti +1.87 e and 8.3 Å³; Be +1.65 e and 1.9 Å³", "elastic_dipole_eV": {"HSE06": [6.1, 6.9, 5.8, 0.7, 1.2, -0.7], "DD-r²SCAN": [6.5, 7.3, 6.3, 0.7, 1.2, -0.7], "r²SCAN": [5.9, 6.7, 5.9, 0.6, 1.1, -0.7]}, "relaxation_volume_Å3": {"HSE06": 4.3, "DD-r²SCAN": 4.6, "r²SCAN": 4.4}, "relaxation_volume_with_the_Fermi_level_at_the_conduction_band_Å3": {"HSE06": 3.6, "DD-r²SCAN": 3.6, "r²SCAN": 3.6}, "slopes_of_the_formation_energy": {"meV_per_%_of_biaxial_strain": {"(0 0 1)": {"HSE06": -118, "DD-r²SCAN": -127, "r²SCAN": -115}}, "meV_per_%_of_strain_under_uniaxial_stress": {"[1 0 0], [1 1 0]": {"HSE06": -42, "DD-r²SCAN": -46, "r²SCAN": -41}, "[0 1 0]": {"HSE06": -57, "DD-r²SCAN": -60, "r²SCAN": -56}}}}], "levels": [{"transition": "(0/-1)", "above_the_valence_band_eV": {"HSE06": 0.47, "DD-r²SCAN": 0.6, "r²SCAN": 0.27}, "growth_of_its_distance_from_the_valence_band_meV_per_GPa": {"HSE06": 4, "DD-r²SCAN": 4, "r²SCAN": 4}, "growth_of_its_distance_from_the_conduction_band_meV_per_GPa": {"HSE06": -2, "DD-r²SCAN": -1, "r²SCAN": -2}}, {"transition": "(-1/-2)", "above_the_valence_band_eV": {"HSE06": 1.08, "DD-r²SCAN": 1.27, "r²SCAN": 0.8}, "growth_of_its_distance_from_the_valence_band_meV_per_GPa": {"HSE06": -3, "DD-r²SCAN": -3, "r²SCAN": -1}, "growth_of_its_distance_from_the_conduction_band_meV_per_GPa": {"HSE06": 5, "DD-r²SCAN": 6, "r²SCAN": 4}}], "agreement_of_the_methods": "Each of the defect's volumes and slopes has 3 methods. Of the 17 that aren't close to zero, they agree on every sign, and their range is a median 10% of the largest size.", "series_in_HSE06": {"hydrostatic_pressure": {"volume_change_%": [-1.5, 0.0, 1.5], "pressure_GPa": [3.6, 0.0, -3.38], "band_gap_eV": [3.154, 3.146, 3.137], "charge_0": {"change_in_formation_energy_meV": [85, 0, -91], "mean_distance_from_Ti_to_its_4_nearest_C_Å": [2.0, 2.008, 2.016], "mean_distance_from_Be_to_its_2_nearest_C_Å": [1.78, 1.787, 1.794]}, "charge_-1": {"change_in_formation_energy_meV": [100, 0, -105], "mean_distance_from_Ti_to_its_4_nearest_C_Å": [1.994, 2.002, 2.011], "mean_distance_from_Be_to_its_3_nearest_C_Å": [1.812, 1.822, 1.832]}, "charge_-2": {"change_in_formation_energy_meV": [93, 0, -95], "mean_distance_from_Ti_to_its_4_nearest_C_Å": [1.997, 2.005, 2.014], "mean_distance_from_Be_to_its_4_nearest_C_Å": [1.882, 1.896, 1.91]}, "(0/-1)_above_the_valence_band_eV": [0.488, 0.473, 0.459], "(-1/-2)_above_the_valence_band_eV": [1.077, 1.085, 1.094]}, "biaxial_strain_on_(0 0 1)": {"strain_%": [-2.0, -1.0, 0.0, 1.0, 2.0], "stress_GPa": [-13.71, -6.58, 0.0, 6.06, 11.62], "volume_change_per_unit_strain": 1.8, "band_gap_eV": [2.986, 3.073, 3.146, 3.145, 3.042], "rise_of_the_valence_top_beyond_its_mean_slope_meV": [14, 3, 0, 62, 158], "charge_0": {"change_in_formation_energy_meV": [217, 132, 0, -168, -366], "mean_distance_from_Ti_to_its_4_nearest_C_Å": [1.979, 1.994, 2.008, 2.022, 2.035], "mean_distance_from_Be_to_its_2_nearest_C_Å": [1.787, 1.783, 1.787, 1.792, 1.796]}, "charge_-1": {"change_in_formation_energy_meV": [200, 121, 0, -216, -491], "mean_distance_from_Ti_to_its_4_nearest_C_Å": [1.977, 1.989, 2.002, 2.016, 2.029], "mean_distance_from_Be_to_its_3_nearest_C_Å": [1.803, 1.813, 1.822, 1.832, 1.841]}, "charge_-2": {"change_in_formation_energy_meV": [162, 100, 0, -252, -587], "mean_distance_from_Ti_to_its_4_nearest_C_Å": [1.977, 1.991, 2.005, 2.02, 2.036], "mean_distance_from_Be_to_its_4_nearest_C_Å": [1.861, 1.878, 1.896, 1.914, 1.931]}, "(0/-1)_above_the_valence_band_eV": [0.455, 0.461, 0.473, 0.425, 0.347], "(-1/-2)_above_the_valence_band_eV": [1.047, 1.064, 1.085, 1.049, 0.988]}, "uniaxial_stress_along_[1 0 0]_unless_another_is_named": {"strain_%": [-1.0, 0.0, 1.0], "stress_GPa": [-5.12, 0.0, 4.87], "volume_change_per_unit_strain": 0.71, "band_gap_eV": [3.04, 3.146, 3.068], "rise_of_the_valence_top_beyond_its_mean_slope_meV": [55, 0, 50], "charge_0": {"direction": ["[0 1 0]", null, "[1 0 0]"], "change_in_formation_energy_meV": [26, 0, -82], "mean_distance_from_Ti_to_its_4_nearest_C_Å": [2.005, 2.008, 2.015], "mean_distance_from_Be_to_its_2_nearest_C_Å": [1.791, 1.787, 1.792]}, "charge_-1": {"direction": ["[1 1 0]", null, "[1 0 0]"], "change_in_formation_energy_meV": [-24, 0, -121], "mean_distance_from_Ti_to_its_4_nearest_C_Å": [1.997, 2.002, 2.008], "mean_distance_from_Be_to_its_3_nearest_C_Å": [1.822, 1.822, 1.831]}, "charge_-2": {"direction": ["[1 0 0]", null, "[0 1 0]"], "change_in_formation_energy_meV": [-74, 0, -161], "mean_distance_from_Ti_to_its_4_nearest_C_Å": [2.0, 2.005, 2.011], "mean_distance_from_Be_to_its_4_nearest_C_Å": [1.889, 1.896, 1.903]}, "(0/-1)_above_the_valence_band_eV": [0.423, 0.473, 0.434], "(-1/-2)_above_the_valence_band_eV": [1.034, 1.085, 1.044]}}, "run_times": ["HSE06 relaxation and search for lower states of the perfect supercell, in the DFT code (400 atoms): 36 s on one H200.", "HSE06 relaxation and search for lower states, in the DFT code, 3 runs (400 atoms): 48 to 54 s each on one H100.", "HSE06 relaxations and searches for lower states under strain of the perfect supercell, in the DFT code, 4 runs (400 atoms): 63 to 113 s each on one H200.", "HSE06 relaxations and searches for lower states under strain, in the DFT code, 3 runs (400 atoms): 239 to 262 s each on one H100.", "HSE06 relaxations and searches for lower states under strain of the perfect supercell, in the DFT code (400 atoms): 61 s on one H100.", "DD-r²SCAN relaxation and search for lower states of the perfect supercell, in the DFT code (400 atoms): 45 s on one H100.", "DD-r²SCAN relaxation and search for lower states, in the DFT code, 3 runs (400 atoms): 51 to 58 s each on one H100.", "r²SCAN relaxation and search for lower states of the perfect supercell, in the DFT code (400 atoms): 122 s on 16 vCPUs (AMD EPYC).", "r²SCAN relaxation and search for lower states, in the DFT code, 3 runs (400 atoms): 222 to 614 s each on 16 vCPUs (AMD EPYC 9755, Intel Xeon 6975P-C)."]}